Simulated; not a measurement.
{"formula": "Fr2PbBi2", "space_group": "C2/m", "property": "relaxed structure and formation energy", "method": {"name": "r²SCAN+rVV10", "program": "our DFT code", "known_error": "On compounds with a large volume per atom in our tests, it missed measured formation enthalpies by 0.06 eV per atom and volumes by 1.7% on average."}, "notes": ["A learned potential took the relaxation's first steps, and DFT finished it. No distortion of lower symmetry was looked for, except any that an order of spins or orbitals brings, so the crystal may be unstable against one.", "The values with spin–orbit coupling rest on a further run, with no atom moved. All the others leave it out. In our tests on six compounds, our DFT code and VASP differed by 0.01 eV per atom on average in the coupling's effect on the formation energy.", "The hull is built from a list of measured and predicted phases of these elements, in the same method. Most of those were relaxed by a learned potential and then loosely by DFT, which in a few left the potential's cell as it was.", "A label such as Fr1 counts that element's sites, in the structure's order.", "Our list of phases has no other structure of this formula, so none was compared.", "Nearly all the compounds of Fr from which the hull is built are copies of like elements' compounds, so a missing competing phase is likelier than usual.", "Francium has no stable isotope, so this crystal is radioactive."], "caution": "Some of these results are doubtful; see the notes after them.", "values": {"formation_energy_eV_per_atom": -0.385, "energy_above_hull_meV_per_atom": 35, "band_gap_eV": 0.0, "states_at_fermi_level_per_eV_per_atom": 0.06, "unenhanced_sommerfeld_coefficient_mJ_per_K2_per_mol_of_atoms": 0.13, "density_g_per_cm3": 7.91, "volume_Å3_per_atom": 44.95, "magnetic_order": "none", "formation_energy_with_spin_orbit_eV_per_atom": -0.42, "band_gap_with_spin_orbit_eV": 0.0, "states_at_fermi_level_with_spin_orbit_per_eV_per_atom": 0.11, "dimensions_of_bonding": 3, "is_polar": false, "nearest_neighbours_Å": {"Bi–Bi": 3.07, "Pb–Bi": 3.12, "Fr–Bi": 3.81, "Fr–Pb": 3.89}, "neighbours": {"Fr1": "4 Pb (1 at 3.89, 1 at 4.00 and 2 at 4.26 Å), 7 Bi at 4.01 to 4.49 Å and 5 Fr (1 at 4.49, 2 at 4.56 and 2 at 4.71 Å)", "Fr2": "6 Bi at 3.81 to 4.10 Å, 5 Fr at 4.16 to 4.71 Å and 2 Pb at 4.39 Å", "Pb": "4 Bi (1 at 3.12, 1 at 3.13 and 2 at 3.48 Å), 6 Fr at 3.89 to 4.39 Å and 2 Pb at 4.38 Å", "Bi1": "3 Pb (1 at 3.13 and 2 at 3.48 Å), 1 Bi at 3.14 Å and 6 Fr at 3.81 to 4.49 Å", "Bi2": "1 Bi at 3.07 Å, 1 Pb at 3.12 Å (Bi–Bi–Pb 115°) and 7 Fr (2 at 3.94, 3 at 4.01 and 2 at 4.10 Å)"}, "lowest_mixture_of_other_formulas": [{"formula": "FrPbBi", "space_group": "Imm2", "share_of_atoms": 0.6, "formation_energy_eV_per_atom": -0.379, "structure_is_by_analogy": true}, {"formula": "FrBi", "space_group": "P2_1/c", "share_of_atoms": 0.4, "formation_energy_eV_per_atom": -0.482, "structure_is_by_analogy": true}], "energy_above_that_mixture_meV_per_atom": 35}, "structure": {"cell": {"a": 13.42, "b": 6.15, "c": 12.878, "beta": 122.23}, "sites": [["Fr", "4i", 0.0231, 0, 0.1947], ["Fr", "4i", 0.1833, 0, 0.6028], ["Pb", "4i", 0.2775, 0, 0.1341], ["Bi", "4i", 0.3651, 0, 0.9526], ["Bi", "4i", 0.4858, 0, 0.6106]], "relaxed_in": "r²SCAN+rVV10", "before_relaxation": {"source": "a guess, made by putting other elements into another crystal's structure, with its cell estimated from like compounds, by learned potentials and a fit to DFT's volumes", "space_group": "C2/m", "cell": {"a": 13.741, "b": 6.216, "c": 12.996, "beta": 120.52}, "sites": [["Fr", "4i", 0.0084, 0, 0.18], ["Fr", "4i", 0.1794, 0, 0.5999], ["Pb", "4i", 0.2806, 0, 0.1407], ["Bi", "4i", 0.3594, 0, 0.9494], ["Bi", "4i", 0.4871, 0, 0.612]]}}, "notes_on_the_results": {"notes": ["The states at the Fermi level are averaged over about 0.1 eV. Its bands overlap so little that this average may be what gives it most of them, so they and the Sommerfeld coefficient are only rough.", "The formation energy is relative to bcc Fr (a calculated form, as the solid has never been made), fcc Pb and rhombohedral Bi.", "The relaxed crystal is itself among the listed phases, one built by analogy with a form of Cs₂PbBi₂.", "No moments survive from a start with parallel spins.", "Any gap is under 0.05 eV, as the valence and conduction bands touch or nearly do. They are at most 0.02 eV apart.", "With spin–orbit coupling it has no gap, as the valence and conduction bands overlap by at least 0.04 eV.", "Its bands, in r²SCAN+rVV10, touch or overlap only slightly, and that functional can close a real gap."]}, "run_times": {"relaxation_and_ground_state": ["The learned potential PET-MAD, first guess at the structure, which DFT may not use (10 atoms): 13 s on 4 vCPUs (Intel Xeon).", "Our DFT code, r²SCAN+rVV10 single point, 2 runs (10 atoms): 54 s (81 k-points, light settings) and 2.2 min (24 k-points, spin-polarised) on 4 vCPUs (Intel Xeon).", "Our DFT code, r²SCAN+rVV10 single point (10 atoms, 81 k-points, spin-polarised, light settings): 20 s on 16 vCPUs (AMD EPYC).", "Our DFT code, r²SCAN+rVV10 relaxation, 3 runs (10 atoms): from 92 s (240 k-points, 2 steps) to 4.5 min (48 k-points, 12 steps) on 16 vCPUs (Intel Xeon), summing to 10 min.", "Our DFT code, r²SCAN+rVV10 single point with band energies, 3 runs (10 atoms, 120 k-points): from 27 s (bands at 15 k-points) to 70 s (bands at 156 k-points) on 16 vCPUs (Intel Xeon), summing to 2.2 min.", "Our DFT code, r²SCAN+rVV10 single point with density of states (10 atoms, 60 k-points, 480-point k-mesh for the density of states): 45 s on 16 vCPUs (Intel Xeon).", "Our DFT code, r²SCAN+rVV10+SOC single point with density of states (10 atoms, 60 k-points, 480-point k-mesh for the density of states): 11 min on 16 vCPUs (Intel Xeon).", "Our DFT code, r²SCAN+rVV10+SOC single point with band energies (10 atoms, 60 k-points, bands at 11 k-points): 3.2 min on 16 vCPUs (Intel Xeon).", "Together these used 7.7 vCPU-hours."]}}